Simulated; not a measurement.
{"material": "P6/mmm ScB₂(0001) on 6H SiC(0001)B", "family": "metals on semiconductors and insulators", "design": {"substrate": "SiC 6H", "film": "ScB2", "fit": 1}, "method": "One abrupt interface between two stoichiometric slabs in vacuum, at 0 K, with the film strained to the substrate. Indices are on the axes of each space group's standard setting. Each crystal was relaxed beforehand in r²SCAN+rVV10 in VASP. The learned potential PET-MAD ranked its faces and endings, and with D3 chose the arrangement, and but for magnetic metals and some other magnets set the film's thinning and inner displacements and each slab's far face, which DFT holds as they are. r²SCAN+rVV10 in our DFT code (PAW, 480 eV, dipole correction) relaxed up to 6 Å on each side of the interface, and the same atoms of each slab alone, for up to three pairs of endings. The values are those of the pair with the highest work of separation less the cost of its two cuts, which is the potential's less what the bare slabs gain in DFT. Band edges are those of the unstrained bulk crystals in HSE06, plus any spin–orbit shift from r²SCAN in VASP, lined up by the atoms' potentials in each slab's middle, and followed to the interface along any field there.", "check_against_measurements": {"summary": "The barriers were compared with published measurements on 249 pairs, whatever face was measured and with a pair's two barriers related by its measured gap, and were 0.45 eV off for electrons and 0.53 for holes (root mean square), with the largest misses on wide gaps. Their differences between two substrates under one metal beat predicting none, though for electrons only narrowly without the gaps of over 5 eV, but those between two metals on one substrate didn't: they were 0.44 eV off against 0.38, though 70% of those measured at 0.2 eV or more had the right sign. The works were compared with those of 62 pairs, mostly from liquid drops on ceramics or glass and then raised by 28% (the median by which the solid metals' calculated surface energies exceed their liquids' measured surface tensions), and were 0.76 J/m² too high on average, most of all on nitrides, SiC and diamond, and their differences were worse than predicting none (1.04 against 0.54 J/m²). The dipole is unchecked. Where two metals' barriers were calculated to differ by 0.65 eV or more, the measured difference was typically a third of that, so a ranking of metals is the calculation's, and may not hold in real contacts. The 25 electron barriers that were calculated at 0.6 eV or less, with 1.5 eV or more for holes, were 0.5 eV too low on average. About a fifth of the library was added after this comparison: most of its magnets, ordered alloys and semimetals, every crystal of over 24 atoms, and those with Pr, Nd or a noble gas. Eleven electron barriers with those metals, seven of them Cr's, were then 0.77 eV off, or 0.43 without Cr on BN, which was 2.2 eV too low. Three more were stopped unfinished.", "properties": {"electron barrier": {"bar": "missed, with an error in a change of substrate of 0.63 eV, against a bar of 0.40 and 1.31 for predicting no change", "least_change_taken_as_resolved": "0.65 eV"}, "hole barrier": {"bar": "missed, with an error in a change of substrate of 0.80 eV, against a bar of 0.40 and 1.71 for predicting no change", "least_change_taken_as_resolved": "0.8 eV"}}, "failed": {"a barrier's change between two metals on one substrate": "an error of 0.44 eV, against a bar of 0.40 and 0.38 for predicting no change", "work of separation": "an error in a change of 1.04 J/m², against a bar of 0.45 and 0.54 for predicting no change"}}, "known_limit": "Against measurements of liquid metals on crystals with a gap, this method's works of separation did worse than predicting no change. They are those of ideal, clean faces, and can be many times the measured ones, above all on diamond, SiC and nitrides.", "warnings": ["Nothing tests whether the two crystals would react, or whether this interface could be grown. Other faces, endings or oxygen contents can give very different values."], "caution": "Some of these results are doubtful; see the notes after them.", "substrate": {"formula": "SiC", "space_group": "P6_3mc (6H)", "lattice_lengths_A": [3.074, 3.074, 15.086], "face": "(0001)B", "cells_in_the_ending": 4, "outer_planes_before_relaxing": "C₃, Si₄ at 0.6 Å, C₄ at 2.5 Å", "hse06_gap_eV": 2.91, "r2scan_rvv10_gap_without_spin_orbit_coupling_eV": 2.36, "spin_orbit_coupling_included": false, "bare_ionisation_energy_eV": 7.38, "bare_electron_affinity_eV": 4.46}, "film": {"formula": "ScB2", "space_group": "P6/mmm", "lattice_lengths_A": [3.143, 3.143, 3.53], "face": "(0001)", "cells_in_the_ending": 1, "outer_planes_before_relaxing": "Sc, B₂ at 1.8 Å", "note": "The lattice lengths are the unstrained crystal's, and the bare levels the strained film's.", "bare_work_function_eV": 4.0}, "fit": "4 cells of ScB₂(0001) on 4 of SiC(0001)B, with [2-1-10] along [11-20], in 32.7 Å² and 120 atoms; the film is strained by −2.2% and −2.2% in the plane and +0.8% along its normal", "values": {"electron_barrier_eV": 0.64, "hole_barrier_eV": 2.27, "work_of_separation_J_per_m2": 5.82, "shortest_distance_across_A": 2.39, "interface_dipole_eV": -1.1}, "standard_errors": {"electron_barrier_eV": 0.05, "hole_barrier_eV": 0.05, "interface_dipole_eV": 0.05}, "definitions": {"electron_barrier_eV": "The substrate's conduction edge less the Fermi level.", "hole_barrier_eV": "The Fermi level less the substrate's valence edge.", "work_of_separation_J_per_m2": "The energy to part the interface into two relaxed slabs, with the film still strained.", "shortest_distance_across_A": "The shortest distance between an atom of the substrate and one of the film.", "interface_dipole_eV": "How far joining raises the film's levels against the substrate's, from where a common vacuum level puts them.", "standard_errors": "Rough allowances for tied endings, a field in a slab, charge in r²SCAN's bands or a semimetal's gap on the k-mesh. They aren't statistical, and leave out the method's own error."}, "search": ["the learned potential PET-MAD, with D3's dispersion, relaxed 48 placings of 6 pairs of endings, and has a work of separation of 6.12 J/m² for this one", "SiC(0001)B is made neutral by a partly filled outer plane, and ends, before relaxing and in 4 cells of its face, in C₃, Si₄ at 0.6 Å, C₄ at 2.5 Å", "ScB₂ ends, before relaxing and in one cell of its face, in Sc, B₂ at 1.8 Å"], "other_endings": [], "bonding": "shortest distance across 2.39 Å (Sc–C, the film's atom first); contacts within 1.17 times their covalent radii and 0.7 Å of both atoms' shortest: Sc–C 27.5 per nm² at 2.39–2.44 Å, Sc–Si 36.7 per nm² at 2.86–2.90 Å", "structure": {"cell_A": [[6.149, 0.0, 0.0], [-3.074, 5.325, 0.0], [0.0, 0.0, 50.4]], "symbols": "C Si Si Si Si C C C C Si Si Si Si C C C C Si Si Si Si C C C C Si Si Si Si C C C C Si Si Si Si C C C C Si Si Si Si C C C C Si Si Si Si C C C C Si Si Si Si C C C C Si Si Si Si C C C B B Sc B B Sc B B Sc B B Sc B B Sc B B Sc B B Sc B B Sc B B Sc B B Sc B B Sc B B Sc B B Sc B B Sc B B Sc B B Sc", "substrate_atoms": 72, "positions_from_the_learned_potential_A": [[-1.54, 4.44, 7.46], [4.61, 0.89, 8.1], [3.13, 3.59, 8.35], [1.54, 0.82, 8.35], [-0.06, 3.59, 8.35], [1.54, 4.45, 8.81], [3.09, 1.77, 8.81], [-1.54, 4.44, 9.17], [-0.01, 1.77, 8.81], [1.54, 4.44, 10.78], [3.08, 1.77, 10.78], [-1.54, 4.44, 10.95], [-0.01, 1.77, 10.78], [6.13, 0.01, 11.43], [4.61, 2.64, 11.43], [3.09, 0.01, 11.43], [1.54, 2.66, 11.38], [0.0, 0.0, 13.33], [-1.54, 2.66, 13.33], [3.07, -0.0, 13.33], [1.54, 2.66, 13.33], [1.54, 4.44, 13.96], [3.07, 1.77, 13.96], [-1.54, 4.44, 13.96], [-0.0, 1.77, 13.96], [1.54, 4.44, 15.84], [3.07, 1.77, 15.84], [-1.54, 4.44, 15.84], [-0.0, 1.77, 15.84], [4.61, 0.89, 16.47], [3.07, 3.55, 16.47], [1.54, 0.89, 16.47], [-0.0, 3.55, 16.47], [4.61, 0.89, 18.35], [3.07, 3.55, 18.35], [1.54, 0.89, 18.35], [-0.0, 3.55, 18.35], [0.0, 0.0, 18.98], [-1.54, 2.66, 18.98], [3.07, -0.0, 18.98], [1.54, 2.66, 18.98], [0.0, 0.0, 20.87], [-1.54, 2.66, 20.87], [3.07, -0.0, 20.87], [1.54, 2.66, 20.87], [4.61, 0.89, 21.5], [3.07, 3.55, 21.5], [1.54, 0.89, 21.5], [-0.0, 3.55, 21.5], [4.61, 0.89, 23.38], [3.07, 3.55, 23.38], [1.54, 0.89, 23.38], [-0.0, 3.55, 23.38], [1.54, 4.44, 24.01], [3.07, 1.77, 24.02], [-1.54, 4.44, 24.02], [0.0, 1.77, 24.02], [1.54, 4.44, 25.88], [3.08, 1.78, 25.89], [-1.54, 4.43, 25.89], [-0.0, 1.78, 25.89], [3.06, 5.32, 26.52], [4.61, 2.66, 26.5], [0.01, 5.32, 26.52], [1.54, 2.67, 26.52], [3.06, 5.32, 28.39], [4.61, 2.66, 28.35], [0.01, 5.32, 28.39], [1.53, 2.68, 28.4], [3.08, 1.78, 29.03], [-1.54, 4.43, 29.03], [-0.01, 1.78, 29.04], [1.54, 2.66, 42.94], [-0.0, 1.77, 42.94], [0.0, 3.55, 41.27], [1.54, 2.66, 39.46], [0.0, 1.77, 39.46], [0.0, 3.55, 37.69], [1.54, 2.66, 35.91], [0.0, 1.78, 35.91], [0.0, 3.55, 34.14], [1.54, 2.66, 32.35], [0.0, 1.77, 32.39], [0.01, 3.55, 30.61], [4.61, 2.66, 42.94], [3.07, 1.77, 42.94], [3.07, 3.55, 41.27], [-1.53, 2.66, 39.46], [3.08, 1.77, 39.46], [3.08, 3.55, 37.69], [-1.53, 2.66, 35.91], [3.08, 1.78, 35.91], [3.08, 3.55, 34.14], [-1.54, 2.66, 32.35], [3.08, 1.77, 32.39], [3.07, 3.55, 30.62], [0.0, 5.32, 42.94], [-1.54, 4.43, 42.94], [1.54, 0.88, 41.27], [0.0, 5.32, 39.46], [-1.53, 4.43, 39.46], [1.54, 0.89, 37.69], [3.08, 0.0, 35.91], [-1.53, 4.44, 35.91], [1.54, 0.89, 34.14], [-0.0, 5.32, 32.35], [-1.54, 4.43, 32.39], [1.54, 0.89, 30.64], [3.08, 5.32, 42.94], [1.54, 4.43, 42.94], [4.61, 0.88, 41.27], [-3.07, 5.32, 39.46], [1.54, 4.43, 39.46], [4.61, 0.89, 37.69], [0.0, 0.0, 35.91], [1.54, 4.44, 35.91], [4.61, 0.89, 34.14], [-3.07, 5.32, 32.35], [1.54, 4.43, 32.37], [4.61, 0.88, 30.62]], "relaxed_positions_A": [[-1.54, 4.44, 7.46], [4.61, 0.89, 8.1], [3.13, 3.59, 8.35], [1.54, 0.82, 8.35], [-0.06, 3.59, 8.35], [1.54, 4.45, 8.81], [3.09, 1.77, 8.81], [-1.54, 4.44, 9.17], [-0.01, 1.77, 8.81], [1.54, 4.44, 10.78], [3.08, 1.77, 10.78], [-1.54, 4.44, 10.95], [-0.01, 1.77, 10.78], [6.13, 0.01, 11.43], [4.61, 2.64, 11.43], [3.09, 0.01, 11.43], [1.54, 2.66, 11.38], [0.0, 0.0, 13.33], [-1.54, 2.66, 13.33], [3.07, 0.0, 13.33], [1.54, 2.66, 13.33], [1.54, 4.44, 13.96], [3.07, 1.77, 13.96], [-1.54, 4.44, 13.96], [0.0, 1.77, 13.96], [1.54, 4.44, 15.84], [3.07, 1.77, 15.84], [-1.54, 4.44, 15.84], [0.0, 1.77, 15.84], [4.61, 0.89, 16.47], [3.07, 3.55, 16.47], [1.54, 0.89, 16.47], [0.0, 3.55, 16.47], [4.61, 0.89, 18.35], [3.07, 3.55, 18.35], [1.54, 0.89, 18.35], [0.0, 3.55, 18.35], [0.0, 0.0, 18.98], [-1.54, 2.66, 18.98], [3.07, 0.0, 18.98], [1.54, 2.66, 18.98], [0.0, 0.0, 20.87], [-1.54, 2.66, 20.87], [3.07, 0.0, 20.87], [1.54, 2.66, 20.87], [4.61, 0.89, 21.5], [3.07, 3.55, 21.5], [1.54, 0.89, 21.5], [0.0, 3.55, 21.5], [4.61, 0.89, 23.38], [3.07, 3.55, 23.38], [1.54, 0.89, 23.38], [0.0, 3.55, 23.38], [1.54, 4.44, 24.0], [3.07, 1.77, 24.01], [-1.54, 4.44, 24.01], [0.0, 1.77, 24.01], [1.54, 4.44, 25.89], [3.08, 1.78, 25.9], [-1.54, 4.44, 25.9], [-0.0, 1.78, 25.9], [3.07, 5.32, 26.52], [4.61, 2.66, 26.51], [0.01, 5.32, 26.51], [1.54, 2.67, 26.52], [3.09, 5.33, 28.42], [4.61, 2.66, 28.38], [-0.01, 5.33, 28.4], [1.54, 2.65, 28.42], [3.09, 1.78, 29.04], [-1.54, 4.43, 29.04], [-0.01, 1.78, 29.04], [1.54, 2.66, 42.97], [-0.0, 1.77, 42.97], [-0.0, 3.55, 41.3], [1.54, 2.66, 39.49], [0.0, 1.77, 39.49], [0.0, 3.55, 37.72], [1.54, 2.66, 35.94], [0.0, 1.77, 35.94], [0.0, 3.55, 34.17], [1.54, 2.66, 32.39], [0.0, 1.77, 32.41], [-0.02, 3.54, 30.65], [4.61, 2.66, 42.97], [3.07, 1.77, 42.97], [3.07, 3.55, 41.3], [-1.54, 2.66, 39.49], [3.08, 1.77, 39.49], [3.08, 3.55, 37.72], [-1.54, 2.66, 35.94], [3.08, 1.77, 35.94], [3.07, 3.55, 34.17], [-1.54, 2.66, 32.36], [3.07, 1.77, 32.42], [3.1, 3.53, 30.65], [-0.0, 5.32, 42.97], [-1.54, 4.43, 42.97], [1.54, 0.88, 41.3], [0.0, 5.32, 39.49], [-1.54, 4.43, 39.49], [1.54, 0.89, 37.72], [3.08, -0.0, 35.94], [-1.54, 4.44, 35.94], [1.54, 0.89, 34.18], [0.0, 5.32, 32.39], [-1.54, 4.44, 32.42], [1.53, 0.89, 30.7], [3.07, 5.32, 42.97], [1.53, 4.43, 42.97], [4.61, 0.88, 41.3], [-3.07, 5.32, 39.49], [1.54, 4.43, 39.49], [4.61, 0.89, 37.72], [0.0, -0.0, 35.94], [1.54, 4.44, 35.94], [4.61, 0.89, 34.17], [-3.07, 5.32, 32.39], [1.54, 4.44, 32.36], [4.61, 0.91, 30.65]], "largest_force_eV_per_A": 0.064}, "notes_on_the_results": {"warnings": ["The slab of SiC carries a field, by which its levels are put 0.34 eV higher at the interface than in its middle. The values are less sure for that.", "Alone, the slab of SiC has states deep in its gap, as a face that isn't fully reconstructed does. Its bare levels, the dipole and the work may therefore be far from a real surface's."]}, "run_times": ["structure search with the learned potential PET-MAD and D3 (120 atoms): 670 s on 16 vCPUs (AMD EPYC).", "r²SCAN+rVV10 potentials and edges of a bulk crystal in our DFT code (12 atoms): 10 s on 16 vCPUs (AMD EPYC).", "HSE06 band edges of a bulk crystal in our DFT code (12 atoms): 13 s on 16 vCPUs (Intel Xeon).", "r²SCAN+rVV10 relaxation of a slab in our DFT code, 3 runs (48 to 120 atoms): 19 to 548 s each on 16 vCPUs (AMD EPYC, Intel Xeon).", "r²SCAN+rVV10 single point of a slab in our DFT code, 3 runs (48 to 120 atoms): 47 to 166 s each on 16 vCPUs (AMD EPYC, Intel Xeon)."]}